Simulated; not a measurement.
{"series": "Adsorption of RuO4 on the Cl-ended (100) faces of Si and Ge", "what_changes": "the share of Ge", "about": "These values are gathered from the members' own records, and the series may have further members that aren't given here. A pair of members is compared in the methods that have both. The methods disagree on it if two put it in opposite orders, each by more than any stated margin, and it's otherwise too close to tell if one is within that margin. Signs are counted likewise. A percentage is null where the mean size is within the margin. Agreement between methods doesn't show that they're right.", "quantities": [{"quantity": "adsorption energy, in eV", "methods_and_checks": ["Plane-wave PAW DFT, with one adsorbate in a periodic slab's cell. A learned potential proposed the poses, r²SCAN+rVV10 relaxed the best, and the other functionals took its lowest structure, which they relaxed again on metals and left as it was elsewhere, so another form may be lower in them. Each value is for the lowest structure found in which the adsorbate stays whole, counted from the clean slab and the free adsorbate, and is negative for binding. A member that reacted in every start, or in effect in its lowest structure, is missing. Reactions weren't searched for and no barrier was calculated, so a member with no remark on a lower product may be only metastable too. Members can also differ in their cell, as each one's coverage shows, and unlike surfaces in their slab's thickness and in how fully they're ended."], "members": [{"member": "Si(100)-(2×1), with one Cl on each dimer atom", "note": "0.8 per nm²; O bonded to the surface's Si at 1.69 Å, with 1 Si–Si and 1 Si–Cl bonds of the slab opened; the search also met a lower product of a reaction, at -7.26 eV in r²SCAN+rVV10; its class is unchecked against measurements", "r²SCAN+rVV10": -1.81, "rev-vdW-DF2": -1.46, "RPBE-D3": -1.0, "HSE06-D3": -2.45, "ωB97M-V": -3.22}, {"member": "Si₀.₅Ge₀.₅(100)-(2×1), with one Cl on each dimer atom", "note": "0.8 per nm²; O bonded to the surface's Si at 1.68 Å, with 1 Si–Si and 1 Si–Cl bonds of the slab opened; the search also met a lower product of a reaction, at -5.78 eV in r²SCAN+rVV10; its class is unchecked against measurements", "r²SCAN+rVV10": -2.03, "rev-vdW-DF2": -1.64, "RPBE-D3": -1.22, "HSE06-D3": -2.65, "ωB97M-V": -3.43}, {"member": "Ge(100)-(2×1), with one Cl on each dimer atom", "note": "0.8 per nm²; O bonded to the surface's Ge at 1.81 Å, with 1 Ge–Ge and 1 Ge–Cl bonds of the slab opened; the search also met a lower product of a reaction, at -1.96 eV in r²SCAN+rVV10; its class is unchecked against measurements", "r²SCAN+rVV10": -0.87, "rev-vdW-DF2": -0.62, "RPBE-D3": -0.3, "HSE06-D3": -1.4, "ωB97M-V": -2.03}], "agreement": {"margin": 0.05, "all methods": {"on_each_member's_sign": {"agree": 3, "disagree": 0}, "on_each_pair's_order": {"agree": 3, "disagree": 0}}, "rev-vdW-DF2 against r²SCAN+rVV10": {"on_each_member's_sign": {"agree": 3, "disagree": 0}, "on_each_pair's_order": {"agree": 3, "disagree": 0}, "mean_difference": 0.33, "mean_absolute_difference_as_percent_of_the_mean_size": 21.0, "mean_absolute_difference_in_changes_between_members_as_percent_of_their_mean_size": 12.1}, "RPBE-D3 against r²SCAN+rVV10": {"on_each_member's_sign": {"agree": 3, "disagree": 0}, "on_each_pair's_order": {"agree": 3, "disagree": 0}, "mean_difference": 0.73, "mean_absolute_difference_as_percent_of_the_mean_size": 46.5, "mean_absolute_difference_in_changes_between_members_as_percent_of_their_mean_size": 20.7}, "HSE06-D3 against r²SCAN+rVV10": {"on_each_member's_sign": {"agree": 3, "disagree": 0}, "on_each_pair's_order": {"agree": 3, "disagree": 0}, "mean_difference": -0.597, "mean_absolute_difference_as_percent_of_the_mean_size": 38.0, "mean_absolute_difference_in_changes_between_members_as_percent_of_their_mean_size": 9.5}, "ωB97M-V against r²SCAN+rVV10": {"on_each_member's_sign": {"agree": 3, "disagree": 0}, "on_each_pair's_order": {"agree": 3, "disagree": 0}, "mean_difference": -1.32, "mean_absolute_difference_as_percent_of_the_mean_size": 84.3, "mean_absolute_difference_in_changes_between_members_as_percent_of_their_mean_size": 21.6}}}]}